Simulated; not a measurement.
{"material": "Fm-3m ZrN(100) on Pmc2₁ AlInN₂(010) [wurtzite (10-10)]", "family": "metals on semiconductors and insulators", "design": {"substrate": "AlInN2", "film": "ZrN", "fit": 1}, "method": "One abrupt interface between two stoichiometric slabs in vacuum, at 0 K, with the film strained to the substrate. Indices are on the axes of each space group's standard setting. Each crystal was relaxed beforehand in r²SCAN+rVV10 in VASP. The learned potential PET-MAD ranked its faces and endings, and with D3 chose the arrangement, and but for magnetic metals and some other magnets set the film's thinning and inner displacements and each slab's far face, which DFT holds as they are. r²SCAN+rVV10 in our DFT code (PAW, 480 eV, dipole correction) relaxed up to 6 Å on each side of the interface, and the same atoms of each slab alone, for up to three pairs of endings. The values are those of the pair with the highest work of separation less the cost of its two cuts, which is the potential's less what the bare slabs gain in DFT. Band edges are those of the unstrained bulk crystals in HSE06, plus any spin–orbit shift from r²SCAN in VASP, lined up by the atoms' potentials in each slab's middle, and followed to the interface along any field there.", "check_against_measurements": {"summary": "The barriers were compared with published measurements on 249 pairs, whatever face was measured and with a pair's two barriers related by its measured gap, and were 0.45 eV off for electrons and 0.53 for holes (root mean square), with the largest misses on wide gaps. Their differences between two substrates under one metal beat predicting none, though for electrons only narrowly without the gaps of over 5 eV, but those between two metals on one substrate didn't: they were 0.44 eV off against 0.38, though 70% of those measured at 0.2 eV or more had the right sign. The works were compared with those of 62 pairs, mostly from liquid drops on ceramics or glass and then raised by 28% (the median by which the solid metals' calculated surface energies exceed their liquids' measured surface tensions), and were 0.76 J/m² too high on average, most of all on nitrides, SiC and diamond, and their differences were worse than predicting none (1.04 against 0.54 J/m²). The dipole is unchecked. Where two metals' barriers were calculated to differ by 0.65 eV or more, the measured difference was typically a third of that, so a ranking of metals is the calculation's, and may not hold in real contacts. The 25 electron barriers that were calculated at 0.6 eV or less, with 1.5 eV or more for holes, were 0.5 eV too low on average. About a fifth of the library was added after this comparison: most of its magnets, ordered alloys and semimetals, every crystal of over 24 atoms, and those with Pr, Nd or a noble gas. Eleven electron barriers with those metals, seven of them Cr's, were then 0.77 eV off, or 0.43 without Cr on BN, which was 2.2 eV too low. Three more were stopped unfinished.", "properties": {"electron barrier": {"bar": "missed, with an error in a change of substrate of 0.63 eV, against a bar of 0.40 and 1.31 for predicting no change", "least_change_taken_as_resolved": "0.65 eV"}, "hole barrier": {"bar": "missed, with an error in a change of substrate of 0.80 eV, against a bar of 0.40 and 1.71 for predicting no change", "least_change_taken_as_resolved": "0.8 eV"}}, "failed": {"a barrier's change between two metals on one substrate": "an error of 0.44 eV, against a bar of 0.40 and 0.38 for predicting no change", "work of separation": "an error in a change of 1.04 J/m², against a bar of 0.45 and 0.54 for predicting no change"}}, "known_limit": "Against measurements of liquid metals on crystals with a gap, this method's works of separation did worse than predicting no change. They are those of ideal, clean faces, and can be many times the measured ones, above all on diamond, SiC and nitrides.", "warnings": ["Under this face, AlInN₂'s ordered cell has planes with unlike shares of In and Al, where a random alloy's are alike. So its bare levels and the values belong to this ordering and ending, and needn't be the alloy's.", "AlInN₂ is a small ordered cell, which stands for a crystal whose mixed atoms are usually disordered. Its gap and band edges may differ from a random one's by a few tenths of an eV.", "Nothing tests how far the two crystals would react in time, or whether this interface could be grown. Other faces, endings or oxygen contents can give very different values."], "substrate": {"formula": "AlInN2", "space_group": "Pmc2_1", "lattice_lengths_A": [3.288, 5.762, 5.368], "face": "(010)", "cells_in_the_ending": 1, "outer_planes_before_relaxing": "InN, AlN at 1.0 Å, AlN at 2.7 Å", "on_the_relaxed_bare_face": "each element's outermost atom lies at a depth of 0.0 Å for N, 0.1 Å for In and 0.8 Å for Al", "hse06_gap_eV": 2.51, "r2scan_rvv10_gap_without_spin_orbit_coupling_eV": 1.75, "spin_orbit_coupling_included": true, "bare_ionisation_energy_eV": 6.04, "bare_electron_affinity_eV": 3.53}, "film": {"formula": "ZrN", "space_group": "Fm-3m", "lattice_lengths_A": [4.58, 4.58, 4.58], "face": "(100)", "cells_in_the_ending": 1, "outer_planes_before_relaxing": "ZrN, ZrN at 2.3 Å", "on_the_relaxed_bare_face": "each element's outermost atom lies at a depth of 0.0 Å for N and 0.2 Å for Zr", "note": "The lattice lengths are the unstrained crystal's, and the bare levels the strained film's.", "bare_work_function_eV": 2.2}, "fit": "5 cells of ZrN(100) on 3 of AlInN₂(010), with [011] along [100], in 53.0 Å² and 156 atoms; the film is strained by +1.5% and −0.5% in the plane and +0.1% along its normal", "values": {"electron_barrier_eV": 0.6, "hole_barrier_eV": 1.92, "work_of_separation_J_per_m2": 2.18, "shortest_distance_across_A": 2.1, "interface_dipole_eV": -1.93}, "standard_errors": {}, "definitions": {"electron_barrier_eV": "The substrate's conduction edge less the Fermi level.", "hole_barrier_eV": "The Fermi level less the substrate's valence edge.", "work_of_separation_J_per_m2": "The energy to part the interface into two relaxed slabs, with the film still strained.", "shortest_distance_across_A": "The shortest distance between an atom of the substrate and one of the film.", "interface_dipole_eV": "How far joining raises the film's levels against the substrate's, from where a common vacuum level puts them."}, "search": ["the learned potential PET-MAD, with D3's dispersion, relaxed 32 placings, and has a work of separation of 2.05 J/m² for this one", "AlInN₂ ends, before relaxing and in one cell of its face, in InN, AlN at 1.0 Å, AlN at 2.7 Å", "ZrN ends, before relaxing and in one cell of its face, in ZrN, ZrN at 2.3 Å", "AlInN₂'s indices are on its ordered cell's axes, and its (010) is the (10-10) face of its parent wurtzite"], "other_endings": [], "bonding": "shortest distance across 2.10 Å (Zr–N, the film's atom first); contacts within 1.17 times their covalent radii and 0.7 Å of both atoms' shortest: Zr–N 5.7 per nm² at 2.10–2.25 Å, Zr–In 3.8 per nm² at 2.84–2.85 Å", "structure": {"cell_A": [[3.288, 0.0, 0.0], [0.0, 16.105, 0.0], [0.0, 0.0, 50.4]], "symbols": "In N Al N N Al N In In N Al N N Al N In In N Al N N Al N In In N Al N N Al N In In N Al N N Al N In In N Al N N Al N In In N Al N N Al N In In N Al N N Al N In In N Al N N Al N In In N Al N N Al N In In N Al N N Al N In In N Al N N Al N In Zr N Zr N Zr N Zr N Zr N Zr N Zr N Zr N Zr N Zr N Zr N Zr N Zr N Zr N Zr N Zr N Zr N Zr N Zr N Zr N Zr N Zr N Zr N Zr N Zr N Zr N Zr N Zr N Zr N Zr N", "substrate_atoms": 96, "positions_from_the_learned_potential_A": [[3.29, 5.17, 7.82], [3.29, 3.13, 7.66], [1.64, 2.66, 8.44], [1.64, 0.78, 8.68], [1.64, 3.48, 10.21], [1.64, 5.35, 10.42], [3.29, 0.51, 11.24], [3.29, 2.69, 11.3], [0.0, 5.36, 13.33], [0.0, 3.18, 13.41], [1.64, 2.67, 14.27], [1.64, 0.8, 14.43], [1.64, 3.48, 15.97], [1.64, 5.36, 16.12], [0.0, 0.5, 16.99], [0.0, 2.68, 17.07], [0.0, 5.36, 19.09], [0.0, 3.18, 19.17], [1.64, 2.67, 20.04], [1.64, 0.8, 20.19], [1.64, 3.48, 21.73], [1.64, 5.36, 21.89], [0.0, 0.5, 22.75], [0.0, 2.68, 22.83], [0.0, 5.37, 24.86], [0.0, 3.21, 24.91], [1.65, 2.74, 25.76], [1.65, 0.87, 25.97], [1.65, 3.61, 27.42], [1.65, 5.48, 27.75], [0.0, 0.42, 28.67], [0.0, 2.85, 28.59], [3.29, 10.54, 7.82], [3.29, 8.5, 7.66], [1.64, 8.03, 8.44], [1.64, 6.15, 8.68], [1.64, 8.84, 10.21], [1.64, 10.71, 10.42], [3.29, 5.88, 11.24], [3.29, 8.06, 11.3], [0.0, 10.73, 13.33], [0.0, 8.55, 13.41], [1.64, 8.04, 14.27], [1.64, 6.16, 14.43], [1.64, 8.85, 15.97], [1.64, 10.73, 16.12], [0.0, 5.87, 16.99], [0.0, 8.05, 17.07], [0.0, 10.73, 19.09], [0.0, 8.55, 19.17], [1.64, 8.04, 20.04], [1.64, 6.16, 20.19], [1.64, 8.85, 21.73], [1.64, 10.73, 21.89], [0.0, 5.87, 22.75], [0.0, 8.05, 22.83], [0.0, 10.77, 24.9], [0.0, 8.57, 24.87], [1.65, 8.02, 25.65], [1.64, 6.18, 25.98], [1.65, 8.83, 27.28], [1.65, 10.62, 27.77], [0.0, 6.07, 28.73], [0.01, 8.2, 28.35], [3.29, 15.91, 7.82], [3.29, 13.87, 7.66], [1.64, 13.4, 8.44], [1.64, 11.52, 8.68], [1.64, 14.21, 10.21], [1.64, 16.08, 10.42], [3.29, 11.25, 11.24], [3.29, 13.43, 11.3], [0.0, 16.1, 13.33], [0.0, 13.92, 13.41], [1.64, 13.41, 14.27], [1.64, 11.53, 14.43], [1.64, 14.22, 15.97], [1.64, 16.09, 16.12], [0.0, 11.24, 16.99], [0.0, 13.42, 17.07], [0.0, 16.1, 19.09], [0.0, 13.92, 19.17], [1.64, 13.41, 20.04], [1.64, 11.53, 20.19], [1.64, 14.22, 21.73], [1.64, 16.09, 21.89], [0.0, 11.24, 22.75], [0.0, 13.42, 22.83], [0.0, 0.02, 24.87], [0.01, 13.91, 24.9], [1.65, 13.42, 25.76], [1.65, 11.55, 26.11], [1.65, 14.36, 27.33], [1.65, 0.07, 27.66], [0.0, 10.57, 28.85], [0.01, 13.72, 28.52], [1.66, 14.77, 42.54], [0.01, 13.16, 42.74], [0.01, 0.27, 40.36], [1.66, 14.77, 40.4], [1.65, 14.77, 38.09], [0.01, 0.27, 38.09], [0.01, 0.27, 35.8], [1.65, 14.77, 35.8], [1.65, 14.82, 33.51], [0.01, 0.27, 33.5], [0.01, 0.32, 30.82], [1.65, 14.85, 31.26], [1.66, 11.55, 42.54], [0.01, 9.94, 42.74], [0.01, 13.16, 40.36], [1.66, 11.55, 40.4], [1.65, 11.55, 38.09], [0.01, 13.16, 38.09], [0.01, 13.16, 35.8], [1.65, 11.55, 35.8], [1.65, 11.51, 33.53], [0.01, 13.18, 33.51], [0.0, 13.17, 31.32], [1.65, 11.59, 31.29], [1.66, 8.33, 42.54], [0.01, 6.72, 42.74], [0.01, 9.94, 40.36], [1.66, 8.33, 40.4], [1.65, 8.33, 38.09], [0.01, 9.94, 38.09], [0.01, 9.94, 35.8], [1.65, 8.33, 35.8], [1.65, 8.33, 33.41], [0.01, 9.93, 33.42], [0.01, 10.04, 30.89], [1.65, 8.31, 31.05], [1.66, 5.11, 42.54], [0.01, 3.5, 42.74], [0.01, 6.72, 40.36], [1.66, 5.11, 40.4], [1.65, 5.11, 38.09], [0.01, 6.72, 38.09], [0.01, 6.72, 35.8], [1.65, 5.11, 35.8], [1.65, 5.15, 33.54], [0.01, 6.73, 33.39], [0.01, 6.6, 30.94], [1.65, 5.06, 31.26], [1.66, 1.89, 42.54], [0.01, 0.28, 42.74], [0.01, 3.49, 40.36], [1.66, 1.88, 40.4], [1.65, 1.89, 38.09], [0.01, 3.5, 38.09], [0.01, 3.5, 35.8], [1.65, 1.89, 35.8], [1.65, 1.84, 33.53], [0.01, 3.48, 33.54], [0.01, 3.5, 31.39], [1.65, 1.82, 31.31]], "relaxed_positions_A": [[3.29, 5.17, 7.82], [3.29, 3.13, 7.66], [1.64, 2.66, 8.44], [1.64, 0.78, 8.68], [1.64, 3.48, 10.21], [1.64, 5.35, 10.42], [3.29, 0.51, 11.24], [3.29, 2.69, 11.3], [0.0, 5.36, 13.33], [0.0, 3.18, 13.41], [1.64, 2.67, 14.27], [1.64, 0.8, 14.43], [1.64, 3.48, 15.97], [1.64, 5.36, 16.12], [0.0, 0.5, 16.99], [0.0, 2.68, 17.07], [0.0, 5.36, 19.09], [0.0, 3.18, 19.17], [1.64, 2.67, 20.04], [1.64, 0.8, 20.19], [1.64, 3.48, 21.73], [1.64, 5.36, 21.89], [0.0, 0.5, 22.75], [0.0, 2.68, 22.83], [0.0, 5.37, 24.88], [0.0, 3.21, 24.9], [1.65, 2.75, 25.77], [1.65, 0.88, 25.98], [1.65, 3.62, 27.42], [1.65, 5.47, 27.78], [0.0, 0.43, 28.69], [0.0, 2.82, 28.59], [3.29, 10.54, 7.82], [3.29, 8.5, 7.66], [1.64, 8.03, 8.44], [1.64, 6.15, 8.68], [1.64, 8.84, 10.21], [1.64, 10.71, 10.42], [3.29, 5.88, 11.24], [3.29, 8.06, 11.3], [0.0, 10.73, 13.33], [0.0, 8.55, 13.41], [1.64, 8.04, 14.27], [1.64, 6.16, 14.43], [1.64, 8.85, 15.97], [1.64, 10.73, 16.12], [0.0, 5.87, 16.99], [0.0, 8.05, 17.07], [0.0, 10.73, 19.09], [0.0, 8.55, 19.17], [1.64, 8.04, 20.04], [1.64, 6.16, 20.19], [1.64, 8.85, 21.73], [1.64, 10.73, 21.89], [0.0, 5.87, 22.75], [0.0, 8.05, 22.83], [0.0, 10.77, 24.92], [0.0, 8.58, 24.87], [1.65, 8.03, 25.66], [1.65, 6.19, 26.0], [1.65, 8.85, 27.27], [1.65, 10.62, 27.81], [0.0, 6.09, 28.77], [0.0, 8.21, 28.34], [3.29, 15.91, 7.82], [3.29, 13.87, 7.66], [1.64, 13.4, 8.44], [1.64, 11.52, 8.68], [1.64, 14.21, 10.21], [1.64, 16.08, 10.42], [3.29, 11.25, 11.24], [3.29, 13.43, 11.3], [0.0, 16.1, 13.33], [0.0, 13.92, 13.41], [1.64, 13.41, 14.27], [1.64, 11.53, 14.43], [1.64, 14.22, 15.97], [1.64, 16.09, 16.12], [0.0, 11.24, 16.99], [0.0, 13.42, 17.07], [0.0, 16.1, 19.09], [0.0, 13.92, 19.17], [1.64, 13.41, 20.04], [1.64, 11.53, 20.19], [1.64, 14.22, 21.73], [1.64, 16.09, 21.89], [0.0, 11.24, 22.75], [0.0, 13.42, 22.83], [0.0, 0.02, 24.89], [0.0, 13.91, 24.9], [1.65, 13.43, 25.77], [1.65, 11.56, 26.13], [1.65, 14.37, 27.33], [1.65, 0.08, 27.68], [0.0, 10.53, 28.88], [0.0, 13.72, 28.52], [1.65, 14.77, 42.55], [0.01, 13.16, 42.75], [0.01, 0.27, 40.37], [1.65, 14.77, 40.41], [1.65, 14.77, 38.1], [0.01, 0.28, 38.1], [0.01, 0.28, 35.81], [1.65, 14.77, 35.81], [1.65, 14.82, 33.52], [0.01, 0.28, 33.52], [0.0, 0.33, 30.82], [1.65, 14.85, 31.29], [1.65, 11.55, 42.55], [0.01, 9.94, 42.75], [0.01, 13.16, 40.37], [1.65, 11.55, 40.41], [1.65, 11.55, 38.1], [0.01, 13.16, 38.1], [0.01, 13.16, 35.81], [1.65, 11.55, 35.81], [1.65, 11.51, 33.55], [0.01, 13.17, 33.5], [0.01, 13.16, 31.31], [1.65, 11.58, 31.32], [1.65, 8.33, 42.55], [0.01, 6.72, 42.75], [0.01, 9.94, 40.37], [1.65, 8.33, 40.41], [1.65, 8.33, 38.1], [0.01, 9.94, 38.1], [0.01, 9.94, 35.81], [1.65, 8.33, 35.81], [1.65, 8.33, 33.46], [0.01, 9.93, 33.43], [0.01, 10.03, 30.92], [1.65, 8.31, 31.12], [1.65, 5.11, 42.55], [0.01, 3.5, 42.75], [0.01, 6.72, 40.37], [1.65, 5.11, 40.41], [1.65, 5.11, 38.1], [0.01, 6.72, 38.1], [0.01, 6.72, 35.81], [1.65, 5.11, 35.81], [1.65, 5.16, 33.56], [0.01, 6.74, 33.4], [0.01, 6.62, 30.96], [1.65, 5.08, 31.29], [1.65, 1.89, 42.55], [0.01, 0.28, 42.75], [0.01, 3.5, 40.37], [1.65, 1.89, 40.41], [1.65, 1.89, 38.1], [0.01, 3.5, 38.1], [0.01, 3.5, 35.81], [1.65, 1.89, 35.81], [1.65, 1.85, 33.54], [0.01, 3.49, 33.52], [0.01, 3.52, 31.35], [1.65, 1.82, 31.35]], "largest_force_eV_per_A": 0.04}, "run_times": ["structure search with the learned potential PET-MAD and D3 (156 atoms): 248 s on 16 vCPUs (AMD EPYC).", "r²SCAN+rVV10 potentials and edges of a bulk crystal in our DFT code (8 atoms): 5 s on 16 vCPUs (AMD EPYC).", "HSE06 band edges of a bulk crystal in our DFT code (8 atoms): 9 s on 16 vCPUs (AMD EPYC).", "r²SCAN+rVV10 relaxation of a slab in our DFT code, 3 runs (60 to 156 atoms): 52 to 538 s each on 16 vCPUs (AMD EPYC).", "r²SCAN+rVV10 single point of a slab in our DFT code, 3 runs (60 to 156 atoms): 29 to 235 s each on 16 vCPUs (AMD EPYC)."]}